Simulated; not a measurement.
{"material": "I-4 ZnIn₂Se₄(100) on P4/nmm LaSF(001)", "family": "junctions of semiconductors and insulators", "design": {"substrate": "LaSF", "film": "ZnIn2Se4", "fit": 1}, "method": "One abrupt interface between two stoichiometric slabs in vacuum, at 0 K, with the film strained to the substrate. Indices are on the axes of each space group's standard setting. Each crystal was relaxed beforehand in r²SCAN+rVV10 in VASP. The learned potential PET-MAD ranked its faces and endings, and with D3 chose the arrangement, and but for magnetic metals and some other magnets set the film's thinning and inner displacements and each slab's far face, which DFT holds as they are. r²SCAN+rVV10 in our DFT code (PAW, 480 eV, dipole correction) relaxed up to 6 Å on each side of the interface, and the same atoms of each slab alone, for up to three pairs of endings. The values are those of the pair with the highest work of separation less the cost of its two cuts, which is the potential's less what the bare slabs gain in DFT. Band edges are those of the unstrained bulk crystals in HSE06, plus any spin–orbit shift from r²SCAN in VASP, lined up by the atoms' potentials in each slab's middle, and followed to the interface along any field there.", "check_against_measurements": {"summary": "The valence offsets were compared with published measurements on 103 pairs, whatever face was measured, and the conduction offsets on 40, many of them derived from measured gaps. They were 0.91 and 0.93 eV off (root mean square). Half of the valence offsets were within 0.38 eV, but 19 missed by over 1 eV, and the worst by 3.9 eV. Sorted afterwards, those with a face that is said to be made neutral by a partly filled plane, or with a warning of a field, did no better than predicting no change, and those with a gap of over 6 eV were about 1.2 eV off. The work and the dipole are unchecked. About a fifth of the library was added after this comparison: most of its magnets, ordered alloys and semimetals, every crystal of over 24 atoms, and those with Pr, Nd or a noble gas.", "properties": {"valence offset": {"bar": "missed, with a mean error in a change of 0.92 eV, against a bar of 0.35 and 1.76 for predicting no change", "least_change_taken_as_resolved": "0.95 eV"}, "conduction offset": {"bar": "missed, with a mean error in a change of 0.70 eV, against a bar of 0.35 and 1.42 for predicting no change", "least_change_taken_as_resolved": "0.95 eV"}}}, "known_limit": "Our DFT code often warns that a k-mesh, which is shifted off Γ, lacks the crystal's symmetry. For 107 bulk crystals with that warning, the HSE06 gaps were within 0.1 eV of VASP's. Its effect on the slabs is untested.", "warnings": ["Nothing tests how far the two crystals would react in time, or whether this interface could be grown. Other faces, endings or oxygen contents can give very different values."], "caution": "Some of these results are doubtful; see the notes after them.", "substrate": {"formula": "LaSF", "space_group": "P4/nmm", "lattice_lengths_A": [4.039, 4.039, 6.932], "face": "(001)", "cells_in_the_ending": 1, "outer_planes_before_relaxing": "S, La at 0.8 Å, F₂ at 2.4 Å", "on_the_relaxed_bare_face": "each element's outermost atom lies at a depth of 0.0 Å for S, 0.9 Å for La and 2.5 Å for F", "hse06_gap_eV": 2.35, "r2scan_rvv10_gap_without_spin_orbit_coupling_eV": 1.82, "spin_orbit_coupling_included": true, "bare_ionisation_energy_eV": 7.01, "bare_electron_affinity_eV": 4.66}, "film": {"formula": "ZnIn2Se4", "space_group": "I-4", "lattice_lengths_A": [5.704, 5.704, 11.548], "face": "(100)", "cells_in_the_ending": 1, "outer_planes_before_relaxing": "Se₂, ZnIn₂ at 1.6 Å, Se₃ at 3.0 Å (the cut goes through a plane of Se₃, and leaves it partly filled, with Se₂)", "on_the_relaxed_bare_face": "each element's outermost atom lies at a depth of 0.0 Å for Se, 1.3 Å for In and 2.0 Å for Zn", "note": "The lattice lengths are the unstrained crystal's, and the bare levels the strained film's.", "hse06_gap_eV": 1.82, "r2scan_rvv10_gap_without_spin_orbit_coupling_eV": 1.47, "spin_orbit_coupling_included": true, "bare_ionisation_energy_eV": 6.76, "bare_electron_affinity_eV": 4.95}, "fit": "1 cell of ZnIn₂Se₄(100) on 4 of LaSF(001), with [010] along [110], in 65.2 Å² and 128 atoms; the film is strained by +0.1% and −1.1% in the plane and +0.7% along its normal", "values": {"valence_offset_eV": -0.08, "conduction_offset_eV": -0.61, "work_of_separation_J_per_m2": 0.31, "shortest_distance_across_A": 3.19, "interface_dipole_eV": -0.33, "alignment": "between types I and II, as the two valence edges are nearly level"}, "standard_errors": {}, "definitions": {"valence_offset_eV": "The film's valence edge less the substrate's.", "conduction_offset_eV": "The film's conduction edge less the substrate's.", "work_of_separation_J_per_m2": "The energy to part the interface into two relaxed slabs, with the film still strained.", "shortest_distance_across_A": "The shortest distance between an atom of the substrate and one of the film.", "interface_dipole_eV": "How far joining raises the film's levels against the substrate's, from where a common vacuum level puts them."}, "search": ["the learned potential PET-MAD, with D3's dispersion, relaxed 32 placings, and has a work of separation of 0.34 J/m² for this one", "LaSF ends, before relaxing and in one cell of its face, in S, La at 0.8 Å, F₂ at 2.4 Å", "ZnIn₂Se₄ ends, before relaxing and in one cell of its face, in Se₂, ZnIn₂ at 1.6 Å, Se₃ at 3.0 Å (the cut goes through a plane of Se₃, and leaves it partly filled, with Se₂)"], "other_endings": [], "bonding": "shortest distance across 3.19 Å (Se–La, the film's atom first); contacts within 1.17 times their covalent radii and 0.7 Å of both atoms' shortest: Se–La 3.1 per nm² at 3.19–3.21 Å", "structure": {"cell_A": [[4.039, 4.039, 0.0], [-8.077, 8.077, 0.0], [0.0, 0.0, 57.6]], "symbols": "S La F F La S S La F F La S S La F F La S S La F F La S S La F F La S S La F F La S S La F F La S S La F F La S S La F F La S S La F F La S S La F F La S S La F F La S Se Se Zn In In Se Se Se Se Zn In In Se Se Se Se Zn In In Se Se Se Se Zn In In Se Se Se Se Zn In In Se Se Se Se Zn In In Se Se Se Se Zn In In Se Se Se Se Zn In In Se Se", "substrate_atoms": 72, "positions_from_the_learned_potential_A": [[-2.02, 4.04, 6.54], [-4.03, 6.05, 7.43], [-4.03, 4.03, 9.05], [-2.02, 6.05, 9.05], [-2.02, 4.04, 10.66], [-4.04, 6.06, 11.48], [-2.02, 4.04, 13.59], [-4.04, 6.06, 14.41], [-4.04, 4.04, 16.0], [-2.02, 6.06, 16.0], [-2.02, 4.04, 17.59], [-4.04, 6.06, 18.41], [-2.02, 4.04, 20.52], [-4.04, 6.05, 21.37], [0.0, 8.07, 22.96], [-2.02, 6.06, 22.97], [-2.01, 4.04, 24.59], [-4.11, 6.05, 25.44], [-2.02, 8.08, 6.54], [-4.03, 10.09, 7.43], [-4.03, 8.07, 9.05], [-2.02, 10.09, 9.05], [-2.02, 8.08, 10.66], [-4.04, 10.1, 11.48], [-2.02, 8.08, 13.59], [-4.04, 10.1, 14.41], [-4.04, 8.08, 16.0], [-2.02, 10.1, 16.0], [-2.02, 8.08, 17.59], [-4.04, 10.1, 18.41], [-2.02, 8.08, 20.52], [-4.03, 10.09, 21.35], [-4.04, 8.07, 22.96], [-2.04, 10.09, 22.94], [-2.03, 8.09, 24.64], [-4.08, 10.13, 25.45], [-6.06, 8.08, 6.54], [0.0, 2.01, 7.43], [-8.07, 8.07, 9.05], [-6.06, 10.09, 9.05], [-6.06, 8.08, 10.66], [0.0, 2.02, 11.48], [-6.06, 8.08, 13.59], [0.0, 2.02, 14.41], [0.0, 0.0, 16.0], [2.02, 2.02, 16.0], [-6.06, 8.08, 17.59], [0.0, 2.02, 18.41], [-6.06, 8.08, 20.52], [0.0, 2.02, 21.34], [-4.03, 12.11, 22.92], [-6.05, 10.09, 22.92], [-6.06, 8.07, 24.54], [0.06, 1.98, 25.42], [2.02, 4.04, 6.54], [0.0, 6.05, 7.43], [0.01, 4.03, 9.05], [2.02, 6.05, 9.05], [2.02, 4.04, 10.66], [0.0, 6.06, 11.48], [2.02, 4.04, 13.59], [0.0, 6.06, 14.41], [0.0, 4.04, 16.0], [2.02, 6.06, 16.0], [2.02, 4.04, 17.59], [0.0, 6.06, 18.41], [2.02, 4.04, 20.52], [-0.0, 6.06, 21.37], [0.01, 4.03, 22.94], [-2.0, 2.02, 22.94], [2.04, 4.02, 24.53], [0.04, 6.01, 25.42], [-5.89, 8.06, 51.06], [2.03, 4.28, 51.01], [2.1, 5.57, 49.09], [-6.1, 6.68, 49.01], [1.99, 2.15, 49.7], [-0.07, 6.08, 48.11], [-3.79, 6.16, 48.0], [0.08, 1.88, 47.86], [-4.19, 10.18, 47.76], [-3.97, 8.11, 46.46], [0.04, 4.05, 46.47], [-3.99, 4.05, 46.47], [-6.12, 8.1, 45.23], [2.26, 4.16, 45.11], [-2.06, 7.93, 44.97], [-1.97, 4.16, 44.84], [-1.98, 2.05, 43.59], [-6.01, 6.09, 43.59], [-6.01, 10.13, 43.6], [-0.06, 6.08, 42.36], [-3.79, 6.18, 42.23], [-0.04, 1.87, 42.09], [-3.99, 10.22, 41.97], [-3.99, 8.1, 40.72], [0.05, 4.07, 40.72], [-3.99, 4.07, 40.73], [-6.12, 8.1, 39.48], [2.26, 4.16, 39.36], [-2.06, 7.93, 39.22], [-1.97, 4.16, 39.09], [-1.98, 2.05, 37.85], [-6.01, 6.09, 37.85], [-6.01, 10.13, 37.86], [-0.06, 6.08, 36.61], [-3.79, 6.18, 36.49], [-0.04, 1.87, 36.35], [-3.99, 10.22, 36.22], [-3.99, 8.1, 34.97], [0.05, 4.07, 34.97], [-3.99, 4.07, 34.99], [-6.12, 8.1, 33.74], [2.26, 4.16, 33.62], [-2.07, 7.9, 33.47], [-1.96, 4.16, 33.34], [-1.94, 2.03, 32.1], [-6.05, 6.08, 32.14], [2.06, 2.06, 32.13], [-0.02, 6.28, 30.89], [-3.89, 6.08, 30.73], [0.01, 1.88, 30.55], [-4.01, 10.28, 30.44], [-3.62, 8.12, 29.51], [-0.45, 4.23, 29.53], [-4.11, 4.18, 28.93], [-2.2, 7.61, 27.75], [-1.98, 3.44, 27.71]], "relaxed_positions_A": [[-2.02, 4.04, 6.54], [-4.03, 6.05, 7.43], [-4.03, 4.03, 9.05], [-2.02, 6.05, 9.05], [-2.02, 4.04, 10.66], [-4.04, 6.06, 11.48], [-2.02, 4.04, 13.59], [-4.04, 6.06, 14.41], [-4.04, 4.04, 16.0], [-2.02, 6.06, 16.0], [-2.02, 4.04, 17.59], [-4.04, 6.06, 18.41], [-2.02, 4.04, 20.52], [-4.04, 6.05, 21.36], [-0.0, 8.07, 22.95], [-2.02, 6.06, 22.96], [-2.01, 4.04, 24.54], [-4.1, 6.04, 25.44], [-2.02, 8.08, 6.54], [-4.03, 10.09, 7.43], [-4.03, 8.07, 9.05], [-2.02, 10.09, 9.05], [-2.02, 8.08, 10.66], [-4.04, 10.1, 11.48], [-2.02, 8.08, 13.59], [-4.04, 10.1, 14.41], [-4.04, 8.08, 16.0], [-2.02, 10.1, 16.0], [-2.02, 8.08, 17.59], [-4.04, 10.1, 18.41], [-2.02, 8.08, 20.52], [-4.03, 10.09, 21.33], [-4.04, 8.07, 22.94], [-2.03, 10.09, 22.93], [-2.04, 8.08, 24.58], [-4.08, 10.12, 25.44], [-6.06, 8.08, 6.54], [0.0, 2.01, 7.43], [-8.07, 8.07, 9.05], [-6.06, 10.09, 9.05], [-6.06, 8.08, 10.66], [0.0, 2.02, 11.48], [-6.06, 8.08, 13.59], [0.0, 2.02, 14.41], [0.0, 0.0, 16.0], [2.02, 2.02, 16.0], [-6.06, 8.08, 17.59], [0.0, 2.02, 18.41], [-6.06, 8.08, 20.52], [0.0, 2.02, 21.33], [-4.03, 12.11, 22.91], [-6.05, 10.09, 22.9], [-6.06, 8.07, 24.5], [0.06, 1.99, 25.4], [2.02, 4.04, 6.54], [0.0, 6.05, 7.43], [0.01, 4.03, 9.05], [2.02, 6.05, 9.05], [2.02, 4.04, 10.66], [0.0, 6.06, 11.48], [2.02, 4.04, 13.59], [0.0, 6.06, 14.41], [0.0, 4.04, 16.0], [2.02, 6.06, 16.0], [2.02, 4.04, 17.59], [0.0, 6.06, 18.41], [2.02, 4.04, 20.52], [-0.0, 6.06, 21.35], [0.0, 4.03, 22.92], [-2.0, 2.02, 22.92], [2.04, 4.02, 24.48], [0.05, 6.02, 25.41], [-5.9, 8.08, 51.04], [2.02, 4.31, 50.99], [2.09, 5.6, 49.07], [-6.11, 6.71, 48.99], [1.98, 2.18, 49.68], [-0.07, 6.11, 48.09], [-3.8, 6.19, 47.98], [0.07, 1.9, 47.84], [-4.19, 10.2, 47.73], [-3.98, 8.13, 46.44], [0.03, 4.08, 46.45], [-4.0, 4.08, 46.45], [-6.13, 8.13, 45.21], [2.26, 4.19, 45.09], [-2.06, 7.96, 44.94], [-1.98, 4.19, 44.82], [-1.98, 2.07, 43.57], [-6.01, 6.12, 43.57], [-6.01, 10.15, 43.58], [-0.07, 6.11, 42.34], [-3.8, 6.21, 42.21], [-0.04, 1.9, 42.07], [-4.0, 10.25, 41.95], [-4.0, 8.13, 40.7], [0.04, 4.1, 40.7], [-4.0, 4.1, 40.71], [-6.13, 8.13, 39.46], [2.26, 4.19, 39.34], [-2.06, 7.96, 39.2], [-1.98, 4.19, 39.07], [-1.98, 2.07, 37.83], [-6.01, 6.12, 37.83], [-6.01, 10.15, 37.84], [-0.07, 6.11, 36.59], [-3.8, 6.21, 36.47], [-0.04, 1.9, 36.33], [-4.0, 10.25, 36.2], [-4.0, 8.13, 34.95], [0.04, 4.1, 34.95], [-4.0, 4.1, 34.96], [-6.13, 8.13, 33.72], [2.26, 4.19, 33.59], [-2.08, 7.93, 33.45], [-1.97, 4.2, 33.33], [-1.96, 2.06, 32.06], [-6.05, 6.11, 32.1], [2.04, 2.08, 32.09], [-0.03, 6.33, 30.86], [-3.89, 6.1, 30.7], [-0.01, 1.94, 30.54], [-4.02, 10.32, 30.42], [-3.59, 8.16, 29.5], [-0.46, 4.29, 29.46], [-4.1, 4.23, 28.85], [-2.2, 7.58, 27.73], [-1.98, 3.4, 27.68]], "largest_force_eV_per_A": 0.01}, "notes_on_the_results": {"warnings": ["ZnIn₂Se₄'s bare levels, and so the dipole, are those of its partly filled plane, and may be far from a real surface's. So may the line-up, where the crystals hardly bond."]}, "run_times": ["structure search with the learned potential PET-MAD and D3 (128 atoms): 260 s on 16 vCPUs (AMD EPYC).", "r²SCAN+rVV10 potentials and edges of a bulk crystal in our DFT code, 2 runs (6 to 7 atoms): 6 to 9 s each on 16 vCPUs (AMD EPYC, Intel Xeon).", "HSE06 band edges of a bulk crystal in our DFT code, 2 runs (6 to 7 atoms): 12 to 19 s each on 16 vCPUs (AMD EPYC, Intel Xeon).", "r²SCAN+rVV10 relaxation of a slab in our DFT code, 3 runs (56 to 128 atoms): 72 to 461 s each on 16 vCPUs (AMD EPYC).", "r²SCAN+rVV10 single point of a slab in our DFT code, 3 runs (56 to 128 atoms): 15 to 142 s each on 16 vCPUs (AMD EPYC)."]}